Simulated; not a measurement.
{"material": "F-43m AlP(110) on Pbca HfO₂(010)", "family": "junctions of semiconductors and insulators", "design": {"substrate": "HfO2 Pbca", "film": "AlP", "fit": 1}, "method": "One abrupt interface between two stoichiometric slabs in vacuum, at 0 K, with the film strained to the substrate. Indices are on the axes of each space group's standard setting. Each crystal was relaxed beforehand in r²SCAN+rVV10 in VASP. The learned potential PET-MAD ranked its faces and endings, and with D3 chose the arrangement, and but for magnetic metals and some other magnets set the film's thinning and inner displacements and each slab's far face, which DFT holds as they are. r²SCAN+rVV10 in our DFT code (PAW, 480 eV, dipole correction) relaxed up to 6 Å on each side of the interface, and the same atoms of each slab alone, for up to three pairs of endings. The values are those of the pair with the highest work of separation less the cost of its two cuts, which is the potential's less what the bare slabs gain in DFT. Band edges are those of the unstrained bulk crystals in HSE06, plus any spin–orbit shift from r²SCAN in VASP, lined up by the atoms' potentials in each slab's middle, and followed to the interface along any field there.", "check_against_measurements": {"summary": "The valence offsets were compared with published measurements on 103 pairs, whatever face was measured, and the conduction offsets on 40, many of them derived from measured gaps. They were 0.91 and 0.93 eV off (root mean square). Half of the valence offsets were within 0.38 eV, but 19 missed by over 1 eV, and the worst by 3.9 eV. Sorted afterwards, those with a face that is said to be made neutral by a partly filled plane, or with a warning of a field, did no better than predicting no change, and those with a gap of over 6 eV were about 1.2 eV off. The work and the dipole are unchecked. About a fifth of the library was added after this comparison: most of its magnets, ordered alloys and semimetals, every crystal of over 24 atoms, and those with Pr, Nd or a noble gas.", "properties": {"valence offset": {"bar": "missed, with a mean error in a change of 0.92 eV, against a bar of 0.35 and 1.76 for predicting no change", "least_change_taken_as_resolved": "0.95 eV"}, "conduction offset": {"bar": "missed, with a mean error in a change of 0.70 eV, against a bar of 0.35 and 1.42 for predicting no change", "least_change_taken_as_resolved": "0.95 eV"}}}, "known_limit": "Our DFT code often warns that a k-mesh, which is shifted off Γ, lacks the crystal's symmetry. For 107 bulk crystals with that warning, the HSE06 gaps were within 0.1 eV of VASP's. Its effect on the slabs is untested.", "warnings": ["Nothing tests how far the two crystals would react in time, or whether this interface could be grown. Other faces, endings or oxygen contents can give very different values."], "substrate": {"formula": "HfO2", "space_group": "Pbca", "lattice_lengths_A": [5.037, 9.968, 5.214], "face": "(010)", "cells_in_the_ending": 1, "outer_planes_before_relaxing": "O₂, Hf₂ at 0.9 Å, O₂ at 1.8 Å, O₂ at 2.3 Å", "on_the_relaxed_bare_face": "each element's outermost atom lies at a depth of 0.0 Å for O and 1.0 Å for Hf", "hse06_gap_eV": 6.01, "r2scan_rvv10_gap_without_spin_orbit_coupling_eV": 4.88, "spin_orbit_coupling_included": true, "bare_ionisation_energy_eV": 8.65, "bare_electron_affinity_eV": 2.64}, "film": {"formula": "AlP", "space_group": "F-43m", "lattice_lengths_A": [5.464, 5.464, 5.464], "face": "(110)", "cells_in_the_ending": 1, "outer_planes_before_relaxing": "AlP, AlP at 1.9 Å", "on_the_relaxed_bare_face": "each element's outermost atom lies at a depth of 0.0 Å for P and 0.6 Å for Al", "note": "The lattice lengths are the unstrained crystal's, and the bare levels the strained film's.", "hse06_gap_eV": 2.27, "r2scan_rvv10_gap_without_spin_orbit_coupling_eV": 1.86, "spin_orbit_coupling_included": false, "bare_ionisation_energy_eV": 6.1, "bare_electron_affinity_eV": 3.84}, "fit": "4 cells of AlP(110) on 3 of HfO₂(010), with [001] along [001], in 78.8 Å² and 224 atoms; the film is strained by −2.2% and −4.6% in the plane and +2.5% along its normal", "values": {"valence_offset_eV": 3.33, "conduction_offset_eV": -0.41, "work_of_separation_J_per_m2": 2.1, "shortest_distance_across_A": 1.78, "interface_dipole_eV": 0.78, "alignment": "straddling (type I), with the lower conduction edge in AlP and the higher valence edge in AlP"}, "standard_errors": {}, "definitions": {"valence_offset_eV": "The film's valence edge less the substrate's.", "conduction_offset_eV": "The film's conduction edge less the substrate's.", "work_of_separation_J_per_m2": "The energy to part the interface into two relaxed slabs, with the film still strained.", "shortest_distance_across_A": "The shortest distance between an atom of the substrate and one of the film.", "interface_dipole_eV": "How far joining raises the film's levels against the substrate's, from where a common vacuum level puts them."}, "search": ["the learned potential PET-MAD, with D3's dispersion, relaxed 32 placings, and has a work of separation of 2.12 J/m² for this one", "HfO₂ ends, before relaxing and in one cell of its face, in O₂, Hf₂ at 0.9 Å, O₂ at 1.8 Å, O₂ at 2.3 Å", "AlP ends, before relaxing and in one cell of its face, in AlP, AlP at 1.9 Å"], "other_endings": [], "bonding": "shortest distance across 1.78 Å (Al–O, the film's atom first); contacts within 1.17 times their covalent radii and 0.7 Å of both atoms' shortest: Al–O 6.3 per nm² at 1.78–1.92 Å, P–Hf 7.6 per nm² at 2.69–3.07 Å", "structure": {"cell_A": [[0.0, 5.214, 0.0], [-15.111, 0.0, 0.0], [0.0, 0.0, 51.84]], "symbols": "O O Hf Hf O O O O Hf Hf O O O O Hf Hf O O O O Hf Hf O O O O Hf Hf O O O O Hf Hf O O O O Hf Hf O O O O Hf Hf O O O O Hf Hf O O O O Hf Hf O O O O Hf Hf O O O O Hf Hf O O O O Hf Hf O O O O Hf Hf O O O O Hf Hf O O O O Hf Hf O O O O Hf Hf O O O O Hf Hf O O O O Hf Hf O O O O Hf Hf O O O O Hf Hf O O O O Hf Hf O O O O Hf Hf O O O O Hf Hf O O Al P Al P Al P Al P Al P Al P Al P Al P Al P Al P Al P Al P Al P Al P Al P Al P Al P Al P Al P Al P Al P Al P Al P Al P Al P Al P Al P Al P Al P Al P Al P Al P Al P Al P Al P Al P Al P Al P Al P Al P", "substrate_atoms": 144, "positions_from_the_learned_potential_A": [[-5.5, 4.41, 6.57], [-8.02, 3.42, 6.56], [-6.38, 2.94, 7.57], [-8.9, 4.88, 7.57], [-7.59, 1.2, 8.38], [-10.11, 1.41, 8.38], [-7.52, 3.92, 8.99], [-5.0, 3.9, 8.99], [-8.8, 2.38, 9.83], [-6.28, 0.23, 9.83], [-9.44, 0.66, 10.77], [-6.92, 1.95, 10.77], [-6.9, 4.57, 11.58], [-9.42, 3.25, 11.58], [-6.27, 2.79, 12.53], [-8.79, 5.03, 12.53], [-5.05, 1.24, 13.44], [-7.57, 1.36, 13.44], [-10.06, 3.97, 13.91], [-7.54, 3.85, 13.91], [-8.84, 2.42, 14.82], [-6.33, 0.18, 14.82], [-8.22, 0.64, 15.76], [-5.7, 1.96, 15.76], [-5.7, 4.57, 16.58], [-8.22, 3.25, 16.58], [-6.33, 2.79, 17.51], [-8.84, 5.03, 17.51], [-7.54, 1.24, 18.42], [-10.06, 1.36, 18.42], [-7.57, 3.97, 18.89], [-5.05, 3.85, 18.89], [-8.79, 2.42, 19.81], [-6.27, 0.18, 19.81], [-9.43, 0.66, 20.75], [-6.93, 1.93, 20.81], [-6.89, 4.55, 21.57], [-9.44, 3.3, 21.53], [-6.28, 2.8, 22.53], [-8.73, 5.04, 22.46], [-5.01, 1.32, 23.45], [-7.53, 1.33, 23.48], [-10.03, 4.0, 23.82], [-7.53, 3.88, 23.95], [-8.89, 2.42, 24.87], [-6.3, 0.23, 24.84], [-7.76, 1.16, 25.98], [-5.11, 1.41, 25.99], [-0.46, 4.41, 6.57], [-2.98, 3.42, 6.56], [-1.35, 2.94, 7.57], [-3.86, 4.88, 7.57], [-2.55, 1.2, 8.38], [-5.07, 1.41, 8.38], [-2.48, 3.92, 8.99], [-15.07, 3.9, 8.99], [-3.77, 2.38, 9.83], [-1.25, 0.23, 9.83], [-4.4, 0.66, 10.77], [-1.88, 1.95, 10.77], [-1.86, 4.57, 11.58], [-4.38, 3.25, 11.58], [-1.23, 2.79, 12.53], [-3.75, 5.03, 12.53], [-0.01, 1.24, 13.44], [-2.53, 1.36, 13.44], [-5.02, 3.97, 13.91], [-2.51, 3.85, 13.91], [-3.81, 2.42, 14.82], [-1.29, 0.18, 14.82], [-3.18, 0.64, 15.76], [-0.66, 1.96, 15.76], [-0.66, 4.57, 16.58], [-3.18, 3.25, 16.58], [-1.29, 2.79, 17.51], [-3.81, 5.03, 17.51], [-2.51, 1.24, 18.42], [-5.02, 1.36, 18.42], [-2.53, 3.97, 18.89], [-0.01, 3.85, 18.89], [-3.75, 2.42, 19.81], [-1.23, 0.18, 19.81], [-4.4, 0.66, 20.76], [-1.88, 1.94, 20.78], [-1.87, 4.54, 21.56], [-4.42, 3.26, 21.57], [-1.2, 2.77, 22.49], [-3.77, 5.01, 22.47], [-15.1, 1.26, 23.53], [-2.5, 1.3, 23.41], [-5.0, 4.0, 23.94], [-2.51, 3.82, 23.84], [-3.76, 2.4, 24.8], [-1.35, 0.14, 24.74], [-2.77, 1.04, 25.89], [-0.14, 1.11, 26.06], [-10.54, 4.41, 6.57], [-13.05, 3.42, 6.56], [-11.42, 2.94, 7.57], [-13.94, 4.88, 7.57], [-12.63, 1.2, 8.38], [-0.03, 1.41, 8.38], [-12.55, 3.92, 8.99], [-10.04, 3.9, 8.99], [-13.84, 2.38, 9.83], [-11.32, 0.23, 9.83], [-14.48, 0.66, 10.77], [-11.96, 1.95, 10.77], [-11.94, 4.57, 11.58], [-14.46, 3.25, 11.58], [-11.3, 2.79, 12.53], [-13.82, 5.03, 12.53], [-10.09, 1.24, 13.44], [-12.6, 1.36, 13.44], [-15.1, 3.97, 13.91], [-12.58, 3.85, 13.91], [-13.88, 2.42, 14.82], [-11.36, 0.18, 14.82], [-13.25, 0.64, 15.76], [-10.74, 1.96, 15.76], [-10.74, 4.57, 16.58], [-13.25, 3.25, 16.58], [-11.36, 2.79, 17.51], [-13.88, 5.03, 17.51], [-12.58, 1.24, 18.42], [-15.1, 1.36, 18.42], [-12.6, 3.97, 18.89], [-10.09, 3.85, 18.89], [-13.82, 2.42, 19.81], [-11.3, 0.18, 19.81], [-14.49, 0.67, 20.83], [-11.96, 1.95, 20.77], [-11.98, 4.57, 21.59], [-14.47, 3.26, 21.59], [-11.32, 2.82, 22.48], [-13.83, 4.98, 22.56], [-10.02, 1.34, 23.33], [-12.58, 1.3, 23.47], [-15.09, 3.89, 24.03], [-12.57, 3.78, 24.0], [-13.83, 2.26, 24.99], [-11.24, 0.23, 24.65], [-12.68, 0.9, 25.99], [-10.32, 1.52, 25.8], [-2.33, 2.36, 44.64], [-0.44, 1.25, 45.28], [-0.44, 0.17, 43.17], [-2.33, 4.03, 43.04], [-2.32, 2.74, 41.07], [-0.44, 1.39, 41.12], [-0.43, 0.16, 39.13], [-2.32, 4.03, 39.12], [-2.32, 2.76, 37.15], [-0.43, 1.42, 37.14], [-0.43, 0.16, 35.16], [-2.32, 4.03, 35.16], [-2.32, 2.76, 33.18], [-0.43, 1.42, 33.18], [-0.47, 0.08, 31.28], [-2.35, 3.99, 31.19], [-2.31, 2.76, 29.14], [-0.48, 1.35, 29.37], [-0.35, 0.02, 27.49], [-2.31, 3.89, 27.11], [-6.1, 2.36, 44.64], [-4.22, 1.25, 45.28], [-4.21, 0.17, 43.17], [-6.1, 4.03, 43.04], [-6.1, 2.74, 41.07], [-4.21, 1.39, 41.12], [-4.21, 0.16, 39.13], [-6.1, 4.03, 39.12], [-6.1, 2.76, 37.15], [-4.21, 1.42, 37.14], [-4.21, 0.16, 35.16], [-6.1, 4.03, 35.16], [-6.1, 2.76, 33.18], [-4.21, 1.42, 33.18], [-4.21, 0.17, 31.17], [-6.1, 4.03, 31.18], [-6.06, 2.83, 29.11], [-4.2, 1.44, 29.2], [-4.07, 0.33, 27.12], [-6.08, 4.07, 27.15], [-9.88, 2.36, 44.64], [-7.99, 1.25, 45.28], [-7.99, 0.17, 43.17], [-9.88, 4.03, 43.04], [-9.88, 2.74, 41.07], [-7.99, 1.39, 41.12], [-7.99, 0.16, 39.13], [-9.88, 4.03, 39.12], [-9.88, 2.76, 37.15], [-7.99, 1.42, 37.14], [-7.99, 0.16, 35.16], [-9.88, 4.03, 35.16], [-9.88, 2.76, 33.18], [-7.99, 1.42, 33.18], [-7.99, 0.17, 31.2], [-9.87, 4.0, 31.18], [-9.91, 2.82, 29.09], [-7.99, 1.53, 29.31], [-7.98, 0.19, 27.44], [-9.9, 4.11, 27.11], [-13.66, 2.36, 44.64], [-11.77, 1.25, 45.28], [-11.77, 0.17, 43.17], [-13.66, 4.03, 43.04], [-13.66, 2.74, 41.07], [-11.77, 1.39, 41.12], [-11.77, 0.16, 39.13], [-13.66, 4.03, 39.12], [-13.66, 2.76, 37.15], [-11.77, 1.42, 37.14], [-11.77, 0.16, 35.16], [-13.66, 4.03, 35.16], [-13.66, 2.76, 33.18], [-11.77, 1.42, 33.18], [-11.74, 0.12, 31.24], [-13.65, 4.02, 31.24], [-13.69, 2.65, 29.33], [-11.76, 1.4, 29.31], [-12.01, 0.07, 27.45], [-13.71, 3.72, 27.31]], "relaxed_positions_A": [[-5.5, 4.41, 6.57], [-8.02, 3.42, 6.56], [-6.38, 2.94, 7.57], [-8.9, 4.88, 7.57], [-7.59, 1.2, 8.38], [-10.11, 1.41, 8.38], [-7.52, 3.92, 8.99], [-5.0, 3.9, 8.99], [-8.8, 2.38, 9.83], [-6.28, 0.23, 9.83], [-9.44, 0.66, 10.77], [-6.92, 1.95, 10.77], [-6.9, 4.57, 11.58], [-9.42, 3.25, 11.58], [-6.27, 2.79, 12.53], [-8.79, 5.03, 12.53], [-5.05, 1.24, 13.44], [-7.57, 1.36, 13.44], [-10.06, 3.97, 13.91], [-7.54, 3.85, 13.91], [-8.84, 2.42, 14.82], [-6.33, 0.18, 14.82], [-8.22, 0.64, 15.76], [-5.7, 1.96, 15.76], [-5.7, 4.57, 16.58], [-8.22, 3.25, 16.58], [-6.33, 2.79, 17.51], [-8.84, 5.03, 17.51], [-7.54, 1.24, 18.42], [-10.06, 1.36, 18.42], [-7.57, 3.97, 18.89], [-5.05, 3.85, 18.89], [-8.79, 2.42, 19.81], [-6.27, 0.18, 19.81], [-9.41, 0.64, 20.71], [-6.9, 1.95, 20.77], [-6.87, 4.57, 21.56], [-9.42, 3.29, 21.51], [-6.28, 2.8, 22.54], [-8.73, 5.04, 22.46], [-5.01, 1.32, 23.43], [-7.53, 1.35, 23.46], [-10.04, 4.0, 23.8], [-7.55, 3.89, 23.91], [-8.89, 2.46, 24.91], [-6.31, 0.23, 24.83], [-7.8, 1.13, 25.95], [-5.14, 1.42, 25.97], [-0.46, 4.41, 6.57], [-2.98, 3.42, 6.56], [-1.35, 2.94, 7.57], [-3.86, 4.88, 7.57], [-2.55, 1.2, 8.38], [-5.07, 1.41, 8.38], [-2.48, 3.92, 8.99], [-15.07, 3.9, 8.99], [-3.77, 2.38, 9.83], [-1.25, 0.23, 9.83], [-4.4, 0.66, 10.77], [-1.88, 1.95, 10.77], [-1.86, 4.57, 11.58], [-4.38, 3.25, 11.58], [-1.23, 2.79, 12.53], [-3.75, 5.03, 12.53], [-0.01, 1.24, 13.44], [-2.53, 1.36, 13.44], [-5.02, 3.97, 13.91], [-2.51, 3.85, 13.91], [-3.81, 2.42, 14.82], [-1.29, 0.18, 14.82], [-3.18, 0.64, 15.76], [-0.66, 1.96, 15.76], [-0.66, 4.57, 16.58], [-3.18, 3.25, 16.58], [-1.29, 2.79, 17.51], [-3.81, 5.03, 17.51], [-2.51, 1.24, 18.42], [-5.02, 1.36, 18.42], [-2.53, 3.97, 18.89], [-0.01, 3.85, 18.89], [-3.75, 2.42, 19.81], [-1.23, 0.18, 19.81], [-4.37, 0.65, 20.73], [-1.86, 1.96, 20.74], [-1.85, 4.56, 21.56], [-4.39, 3.26, 21.55], [-1.2, 2.78, 22.48], [-3.78, 5.02, 22.48], [-15.1, 1.25, 23.48], [-2.51, 1.33, 23.38], [-5.02, 4.0, 23.92], [-2.53, 3.82, 23.81], [-3.75, 2.41, 24.84], [-1.35, 0.14, 24.69], [-2.82, 0.95, 25.83], [-0.17, 1.1, 26.03], [-10.54, 4.41, 6.57], [-13.05, 3.42, 6.56], [-11.42, 2.94, 7.57], [-13.94, 4.88, 7.57], [-12.63, 1.2, 8.38], [-0.03, 1.41, 8.38], [-12.55, 3.92, 8.99], [-10.04, 3.9, 8.99], [-13.84, 2.38, 9.83], [-11.32, 0.23, 9.83], [-14.48, 0.66, 10.77], [-11.96, 1.95, 10.77], [-11.94, 4.57, 11.58], [-14.46, 3.25, 11.58], [-11.3, 2.79, 12.53], [-13.82, 5.03, 12.53], [-10.09, 1.24, 13.44], [-12.6, 1.36, 13.44], [-15.1, 3.97, 13.91], [-12.58, 3.85, 13.91], [-13.88, 2.42, 14.82], [-11.36, 0.18, 14.82], [-13.25, 0.64, 15.76], [-10.74, 1.96, 15.76], [-10.74, 4.57, 16.58], [-13.25, 3.25, 16.58], [-11.36, 2.79, 17.51], [-13.88, 5.03, 17.51], [-12.58, 1.24, 18.42], [-15.1, 1.36, 18.42], [-12.6, 3.97, 18.89], [-10.09, 3.85, 18.89], [-13.82, 2.42, 19.81], [-11.3, 0.18, 19.81], [-14.46, 0.65, 20.79], [-11.94, 1.96, 20.74], [-11.96, 4.57, 21.58], [-14.46, 3.25, 21.57], [-11.31, 2.8, 22.49], [-13.83, 4.97, 22.55], [-10.02, 1.32, 23.3], [-12.59, 1.29, 23.44], [-15.11, 3.88, 23.98], [-12.58, 3.77, 23.96], [-13.85, 2.24, 25.0], [-11.24, 0.23, 24.64], [-12.71, 0.88, 25.96], [-10.37, 1.56, 25.75], [-2.36, 2.33, 44.66], [-0.48, 1.22, 45.3], [-0.47, 0.14, 43.19], [-2.36, 4.0, 43.06], [-2.36, 2.72, 41.09], [-0.47, 1.36, 41.14], [-0.47, 0.13, 39.15], [-2.36, 4.0, 39.15], [-2.36, 2.74, 37.17], [-0.47, 1.39, 37.16], [-0.47, 0.13, 35.18], [-2.36, 4.0, 35.18], [-2.36, 2.74, 33.2], [-0.47, 1.39, 33.2], [-0.51, 0.06, 31.3], [-2.39, 3.95, 31.19], [-2.35, 2.72, 29.15], [-0.52, 1.31, 29.35], [-0.4, -0.0, 27.46], [-2.36, 3.81, 27.05], [-6.14, 2.33, 44.66], [-4.25, 1.22, 45.3], [-4.25, 0.14, 43.19], [-6.14, 4.0, 43.06], [-6.14, 2.72, 41.09], [-4.25, 1.36, 41.14], [-4.25, 0.13, 39.15], [-6.14, 4.0, 39.15], [-6.14, 2.74, 37.17], [-4.25, 1.39, 37.16], [-4.25, 0.13, 35.18], [-6.14, 4.0, 35.18], [-6.14, 2.74, 33.2], [-4.25, 1.39, 33.2], [-4.25, 0.15, 31.19], [-6.13, 4.01, 31.18], [-6.08, 2.81, 29.12], [-4.24, 1.39, 29.18], [-4.11, 0.3, 27.09], [-6.12, 4.02, 27.11], [-9.92, 2.33, 44.66], [-8.03, 1.22, 45.3], [-8.03, 0.14, 43.19], [-9.92, 4.0, 43.06], [-9.92, 2.72, 41.09], [-8.03, 1.36, 41.14], [-8.03, 0.13, 39.15], [-9.92, 4.0, 39.15], [-9.92, 2.74, 37.17], [-8.03, 1.39, 37.16], [-8.03, 0.13, 35.18], [-9.92, 4.0, 35.18], [-9.92, 2.74, 33.2], [-8.03, 1.39, 33.2], [-8.02, 0.15, 31.21], [-9.9, 3.98, 31.17], [-9.95, 2.81, 29.09], [-8.02, 1.53, 29.3], [-8.0, 0.18, 27.44], [-9.93, 4.11, 27.06], [-13.7, 2.33, 44.66], [-11.81, 1.22, 45.3], [-11.81, 0.14, 43.19], [-13.7, 4.0, 43.06], [-13.7, 2.72, 41.09], [-11.81, 1.36, 41.14], [-11.81, 0.13, 39.15], [-13.69, 4.0, 39.15], [-13.69, 2.74, 37.17], [-11.8, 1.39, 37.16], [-11.81, 0.13, 35.18], [-13.69, 4.0, 35.18], [-13.69, 2.74, 33.2], [-11.8, 1.39, 33.2], [-11.78, 0.1, 31.26], [-13.69, 3.99, 31.23], [-13.73, 2.62, 29.33], [-11.78, 1.38, 29.3], [-12.06, 0.05, 27.44], [-13.76, 3.69, 27.28]], "largest_force_eV_per_A": 0.071}, "run_times": ["structure search with the learned potential PET-MAD and D3 (224 atoms): 430 s on 16 vCPUs (AMD EPYC).", "r²SCAN+rVV10 potentials and edges of a bulk crystal in our DFT code, 2 runs (2 to 24 atoms): 12 s each on 16 vCPUs (AMD EPYC, Intel Xeon).", "HSE06 band edges of a bulk crystal in our DFT code (24 atoms): 25 s on 60 vCPUs (AMD EPYC).", "HSE06 band edges of a bulk crystal in our DFT code (2 atoms): 4 s on 16 vCPUs (AMD EPYC).", "r²SCAN+rVV10 relaxation of a slab in our DFT code, 3 runs (80 to 224 atoms): 82 to 2,166 s each on 16 vCPUs (Intel Xeon).", "r²SCAN+rVV10 single point of a slab in our DFT code, 3 runs (80 to 224 atoms): 32 to 210 s each on 16 vCPUs (AMD EPYC, Intel Xeon)."]}